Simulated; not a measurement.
{"formula": "Fr(NH3)NH2", "space_group": "Pnma", "property": "band gap", "method": {"name": "HSE06, without phonons or spin–orbit coupling, but for the values that name the coupling", "program": "dft", "known_error": "In our tests on 150 semiconductors to which it gave 1 to 4 eV, HSE06 missed the measured gap by 0.3 eV on average, and was up to about 1 eV too narrow in ionic ones."}, "notes": ["HSE06's band edges were sought on its k-mesh, at points where the ground state's bands lie at or near their edges, and where its own levels pointed to a narrower gap. So a place that symmetry doesn't fix is usually taken from those bands, and is only rough.", "The change that spin–orbit coupling makes to the gap is from HSE06 made self-consistent with it.", "Coordinates of k are in the reciprocal axes of the conventional cell.", "The remaining notes are on the crystal's structure and ground state.", "Nearly all the compounds of Fr from which the hull is built are copies of like elements' compounds, so a missing competing phase is likelier than usual."], "values": {"band_gap_eV": 3.46, "gap_type": "indirect", "valence_top_at": "near k = (0.33, 0, 0)", "conduction_bottom_at": "Γ", "least_direct_gap_eV": 3.49, "least_direct_gap_at": "Γ", "band_gap_with_spin_orbit_eV": 3.46, "gap_type_with_spin_orbit": "indirect, but nearly direct", "least_direct_gap_with_spin_orbit_eV": 3.49}, "structure": {"cell": {"a": 7.256, "b": 5.418, "c": 10.199}, "sites": [["Fr", "4c", 0.2171, 0.25, 0.072], ["N", "4c", 0.1407, 0.25, 0.3765], ["N", "4c", 0.4909, 0.25, 0.7445], ["H", "4c", 0.1253, 0.25, 0.4762], ["H", "4c", 0.131, 0.25, 0.7538], ["H", "4c", 0.2811, 0.25, 0.3662], ["H", "8d", 0.0504, 0.5955, 0.2962]], "relaxed_in": "r²SCAN", "starting_structure": "a guess, made by putting other elements into another crystal's structure, with its cell estimated from like compounds, by learned potentials and a fit to DFT's volumes"}, "ground_state": {"method": "r²SCAN", "program": "dft", "energy_above_hull_meV_per_atom": 0, "band_gap_eV": 2.69, "band_gap_with_spin_orbit_eV": 2.7, "magnetic_order": "none"}, "notes_on_the_results": {"notes": ["At their nearest, the two edges' k-points lie 0.29 Å⁻¹ apart."]}, "run_times": {"this_property": ["HSE06 single point with band energies (32 atoms, 32 k-points, bands at 2 k-points): 29 s on 32 vCPUs (Intel Xeon).", "HSE06 single point with band energies (32 atoms, 12 k-points, bands at 1 k-point): 16 s on 16 vCPUs (Intel Xeon).", "HSE06+SOC single point with band energies (32 atoms, 12 k-points, bands at 1 k-point): 8.2 min on 32 vCPUs (Intel Xeon).", "Together these used 4.7 vCPU-hours."]}}